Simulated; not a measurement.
{"property": "binding of a point defect to a dislocation", "host": "Ru", "host_structure": "hcp", "dislocation": "prismatic ⟨a⟩ edge dislocation", "burgers_vector": "1/3⟨11-20⟩, 2.69 Å long", "line": "[0001]", "glide_plane": "{1-100}", "defect": "Pd in place of Ru", "series": ["Substitutes for Ru, and its vacancy, at the prismatic ⟨a⟩ edge dislocation in Ru, by defect", "Pd in place of Ru at the dislocations of Ru, by dislocation", "Substitutional Pd at the prismatic ⟨a⟩ edge dislocation in hcp elements, by host"], "definition": "The defect's energy in the perfect crystal less that at its best place found at the core, each over the same cell without it, so that a positive value means attraction. The defect is defined by the atoms added and removed, and may take any shape.", "cell": "A periodic cell of 648 atoms, 8.5 Å long along the line, has two straight dislocations of opposite sign. Each lies 21 Å from the nearest other, and the cell was strained to cancel its mean normal stresses across the line, which leaves shear stresses of up to 0.3 GPa. Like dislocations repeat every 37 Å on a glide plane, which makes a split or spread core narrower than a lone one. One dislocation takes the defect.", "method": "Plane-wave PAW DFT in our DFT code, at 0 K, with no vibrations or spin–orbit coupling. Every run has a cutoff of 330 eV (the middle of its fade, and below the program's default for many elements), with our DFT code's larger frozen core for Ru, and Gaussian smearing of 0.25 eV. PBEsol relaxed the structures, at its own lattice. The values in r²SCAN and RPBE are single points on those, scaled to each one's own volume. Each supercell's energy follows our DFT code's search for lower electronic states, magnetic ones included. The reference is a perfect supercell of 256 atoms with the same length along the line. Forces are under 0.02 eV/Å, with the atoms over 11 Å across the line from the defect held, on a 1×1×2 k-mesh that is shifted by a quarter step. Half-shifted meshes of 2×2×7 and 3×3×7 in the two cells, run from the same moments with no new search, change PBEsol's binding by +0.06 eV, which is added to each method's value. They also decide between places within 0.08 eV.", "search": "At the core the learned potential PET-MAD made 47 relaxations, from unlike sites and from random leaps. DFT relaxed 5 structures: the lowest of those and some sites picked for their strain or bonding. The perfect crystal was searched likewise, with 1 in DFT.", "known_errors": "This kind of calculation narrowly missed its check against measurements. r²SCAN gave 9 of 13 bindings within a factor of 1.5 (median error 18%), while H in Al, N in Fe, O in Ta and Ag in Al were 36 to 70% too weak. Differences between like cases had 13 of 16 signs right, but a median error of 53%, where 50% was allowed. That covers only the hosts Al, Fe, Ni, Cu, Ag, Ta and W. In a test with embedded-atom potentials, this cell bound a vacancy 27% more strongly in Mg and 57% more strongly in Zr than a cell over twice as wide. In 5 DFT repeats, a line at least half as long again changed the binding by 0.015 eV (3%) on average. In 11 random cases, a search twice as wide and from another seed changed none by over 0.03 eV (3%). On nine bindings in Al, Cu, Mo and W, eight of them in smaller cells, r²SCAN in VASP differed by 0.012 eV (2%) on average, and by at most 0.035 eV (9%). On 27 in Al, Nb and Ta it differed by 0.029 eV (4%) on average, and most for Fe, whose moments differed too: by 0.12 eV (14%) in Ta, and by 0.23 eV in Nb, where our DFT code found no binding. In 58 tests of r²SCAN, PBEsol and RPBE on small cells, these settings gave forces within 0.5% of those at 600 eV with the default cores.", "binding_energy_eV": {"PBEsol": 0.81, "r²SCAN": 0.9, "RPBE": 0.86}, "agreement": "All find attraction. They span 0.09 eV, or 11% of their mean size.", "by_place": {"about": "PBEsol's binding at each unlike place that it relaxed, on the relaxations' mesh, plus the finer meshes' change of the best place's binding. So the other rows can be 0.1 eV off.", "columns": ["x from the core's middle (Å)", "y", "the clean site's volume (% over the crystal's)", "nearest atoms", "binding (eV)"], "rows": [[-1.0, 1.3, 21.2, "12 Ru at 2.62–3.19 Å", 0.81], [2.1, 1.3, 13.3, "13 Ru at 2.61–3.19 Å", 0.61], [0.6, 2.0, 11.1, "9 Ru at 2.48–2.91 Å", 0.45], [16.1, 0.2, 0.0, "12 Ru at 2.66–2.71 Å", 0.0, "between the dislocations"], [0.5, -3.7, -5.0, "12 Ru at 2.59–2.67 Å", -0.02]]}, "structures_in_PBEsol": {"about": "Of the main states. Atoms are given in Å from the guest, with z along the line, and at the core y normal to {1-100}. The crystal's nearest neighbours are 2.66 Å apart. A Löwdin charge depends on its basis, and suits only a comparison of the two places.", "clean_core": {"atoms_unlike_the_crystal's_by_common_neighbour_analysis_in_4.25_ang_of_line": {"bcc": 1, "other": 9}}, "at_the_core": {"ang_from_the_core's_middle": 1.6, "side": "away from the extra half-plane (stretched)", "clean_site's_Voronoi_volume_percent_over_the_crystal's": 21.2, "nearest_atoms": "12 Ru at 2.62–3.19 Å", "ang_off_its_site": 0.15, "host_atoms_that_moved_over_0.3_bonds": 0, "Lowdin_charge_e": 0.21, "moment_added_to_the_cell_muB": 0.0, "atoms": ["Pd 0.00 0.00 0.00", "Ru 0.15 -2.62 0.00", "Ru -1.57 2.21 0.00", "Ru 1.72 2.15 0.00", "Ru -1.68 0.72 -2.13", "Ru -1.68 0.72 2.13", "Ru 1.81 0.68 2.13", "Ru 1.81 0.68 -2.13", "Ru -1.05 -1.70 2.15", "Ru -1.05 -1.70 -2.15", "Ru 1.37 -1.66 -2.13", "Ru 1.37 -1.66 2.13", "Ru -3.19 -0.04 0.00", "Ru 3.43 -0.09 0.00", "Ru -2.36 -2.50 0.00", "Ru 0.08 2.78 2.12", "Ru 0.09 2.78 -2.12", "Ru 2.66 -2.54 0.00"]}, "in_the_perfect_crystal": {"nearest_atoms": "12 Ru at 2.66–2.71 Å", "ang_off_its_site": 0.0, "host_atoms_that_moved_over_0.3_bonds": 0, "Lowdin_charge_e": 0.3, "moment_added_to_the_cell_muB": 0.0, "atoms": ["Pd 0.00 0.00 0.00", "Ru -1.35 -0.78 -2.15", "Ru -1.35 -0.78 2.15", "Ru 0.00 1.57 2.15", "Ru 1.36 -0.78 2.15", "Ru 1.36 -0.78 -2.15", "Ru 0.00 1.57 -2.15", "Ru 1.36 -2.34 0.00", "Ru -1.35 2.35 0.00", "Ru 2.71 0.00 0.00", "Ru 1.35 2.35 0.00", "Ru -1.36 -2.35 0.00", "Ru -2.71 0.00 0.00", "Ru -2.69 1.56 -2.13", "Ru 0.00 -3.11 -2.13", "Ru 0.00 -3.11 2.13", "Ru -2.69 1.56 2.13", "Ru 2.69 1.56 2.12", "Ru 2.69 1.56 -2.13"]}}, "run_times": ["PBEsol relaxation of the host alone in the dipole's cell, with a search for lower electronic states, in our DFT code (648 atoms): 195 s on one H200.", "a search of a defect's sites and shapes, with the learned potential PET-MAD, 2 runs (256 to 648 atoms): 102 to 201 s each on 16 vCPUs (AMD EPYC).", "PBEsol relaxation of the defect in the dipole's cell, with a search for lower electronic states, in our DFT code, 5 runs (648 atoms): 148 to 160 s each on one H200.", "PBEsol single point of the host alone in the dipole's cell, on a finer mesh, in our DFT code (648 atoms): 81 s on one H200.", "PBEsol single point of the defect in the dipole's cell, on a finer mesh, in our DFT code (648 atoms): 89 s on one H200.", "r²SCAN single point of the defect in the dipole's cell, with a search for lower electronic states, in our DFT code (648 atoms): 255 s on one H200.", "r²SCAN single point of the host alone in the dipole's cell, with a search for lower electronic states, in our DFT code (648 atoms): 259 s on one H200.", "RPBE single point of the defect in the dipole's cell, with a search for lower electronic states, in our DFT code (648 atoms): 139 s on one H200.", "RPBE single point of the host alone in the dipole's cell, with a search for lower electronic states, in our DFT code (648 atoms): 136 s on one H200.", "PBEsol relaxation of the host alone in the perfect supercell, with a search for lower electronic states, in our DFT code (256 atoms): 602 s on 16 vCPUs (AMD EPYC).", "PBEsol relaxation of the defect in the perfect supercell, with a search for lower electronic states, in our DFT code (256 atoms): 1,027 s on 16 vCPUs (AMD EPYC).", "PBEsol single point of the host alone in the perfect supercell, on a finer mesh, in our DFT code (256 atoms): 25 s on one H200.", "PBEsol single point of the defect in the perfect supercell, on a finer mesh, in our DFT code (256 atoms): 28 s on one H200.", "r²SCAN single point of the defect in the perfect supercell, with a search for lower electronic states, in our DFT code (256 atoms): 1,675 s on 16 vCPUs (AMD EPYC).", "r²SCAN single point of the host alone in the perfect supercell, with a search for lower electronic states, in our DFT code (256 atoms): 907 s on 16 vCPUs (AMD EPYC).", "RPBE single point of the defect in the perfect supercell, with a search for lower electronic states, in our DFT code (256 atoms): 1,364 s on 16 vCPUs (AMD EPYC).", "RPBE single point of the host alone in the perfect supercell, with a search for lower electronic states, in our DFT code (256 atoms): 582 s on 16 vCPUs (AMD EPYC)."]}